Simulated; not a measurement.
{"material": "I-4 Cu₂ZnGeTe₄(001) on Pnma MoO₃(100)", "family": "junctions of semiconductors and insulators", "design": {"substrate": "MoO3", "film": "Cu2ZnGeTe4", "fit": 1}, "method": "One abrupt interface between two stoichiometric slabs in vacuum, at 0 K, with the film strained to the substrate. Each crystal was relaxed beforehand in r²SCAN+rVV10 in VASP. The learned potential PET-MAD ranked its faces and endings, and with D3 chose the arrangement, and but for a ferromagnet set the film's thinning and inner displacements and each slab's far face, which DFT holds as they are. r²SCAN+rVV10 in our DFT code (PAW, 480 eV, dipole correction) relaxed up to 6 Å on each side of the interface, and the same atoms of each slab alone, for up to three pairs of endings. The values are those of the pair with the highest work of separation less what its two cuts cost in the potential. Band edges are those of the unstrained bulk crystals in HSE06, plus any spin–orbit shift from r²SCAN in VASP, lined up by the atoms' potentials in each slab's middle, and followed to the interface along any field there.", "check_against_measurements": {"summary": "The valence offsets were compared with published measurements on 103 pairs, whatever face was measured, and the conduction offsets on 40, many of them derived from measured gaps. They were 0.91 and 0.93 eV off (root mean square). Half of the valence offsets were within 0.38 eV, but 19 missed by over 1 eV, and the worst by 3.9 eV. Sorted afterwards, those with a face that is said to be made neutral by a partly filled plane, or with a warning of a field, did no better than predicting no change, and those with a gap of over 6 eV were about 1.2 eV off. The work and the dipole are unchecked. About a fifth of the library was added after this comparison: most of its magnets, ordered alloys and semimetals, every crystal of over 24 atoms, and those with Pr, Nd or a noble gas.", "properties": {"valence offset": {"bar": "missed, with a mean error in a change of 0.92 eV, against a bar of 0.35 and 1.76 for predicting no change", "least_change_taken_as_resolved": "0.95 eV"}, "conduction offset": {"bar": "missed, with a mean error in a change of 0.70 eV, against a bar of 0.35 and 1.42 for predicting no change", "least_change_taken_as_resolved": "0.95 eV"}}}, "warnings": ["Cu₂ZnGeTe₄'s bare levels, and so the dipole, are those of its partly filled plane, and may be far from a real surface's.", "Spin–orbit coupling may close or invert Cu₂ZnGeTe₄'s gap, which these edges don't allow for, so they may be out by a few tenths of an eV.", "Nothing tests whether the two crystals would react, or whether this interface could be grown. Other faces, endings or oxygen contents can give very different values."], "caution": "Some of these results are doubtful; see the notes after them.", "substrate": {"formula": "MoO3", "space_group": "Pnma", "lattice_lengths_A": [13.616, 3.687, 3.901], "face": "(100)", "cells_in_the_ending": 1, "outer_planes_before_relaxing": "O, MoO at 1.8 Å, O at 2.2 Å", "hse06_gap_eV": 3.2, "spin_orbit_coupling_included": true, "bare_ionisation_energy_eV": 9.53, "bare_electron_affinity_eV": 6.33}, "film": {"formula": "Cu2ZnGeTe4", "space_group": "I-4", "lattice_lengths_A": [5.994, 5.994, 11.93], "face": "(001)", "cells_in_the_ending": 2, "outer_planes_before_relaxing": "CuGe, Te₄ at 1.5 Å, Cu₂Zn₂ at 3.0 Å", "hse06_gap_eV": 0.39, "spin_orbit_coupling_included": true, "bare_ionisation_energy_eV": 5.5, "bare_electron_affinity_eV": 5.11}, "fit": "2 cells of Cu₂ZnGeTe₄(001) on 5 of MoO₃(100), with [110] along [02-1], in 71.9 Å² and 184 atoms; the film is strained by +2.9% and −2.7% in the plane and +0.0% along its normal", "values": {"valence_offset_eV": 2.94, "conduction_offset_eV": 0.13, "work_of_separation_J_per_m2": 0.31, "shortest_distance_across_A": 1.9, "interface_dipole_eV": -1.09, "alignment": "between types I and II, as the two conduction edges are nearly level"}, "standard_errors": {"valence_offset_eV": 0.2, "conduction_offset_eV": 0.2}, "definitions": {"valence_offset_eV": "The film's valence edge less the substrate's.", "conduction_offset_eV": "The film's conduction edge less the substrate's.", "work_of_separation_J_per_m2": "The energy to part the interface into two relaxed slabs, with the film still strained.", "shortest_distance_across_A": "The shortest distance between an atom of the substrate and one of the film.", "interface_dipole_eV": "How far joining raises the film's levels against the substrate's, from where a common vacuum level puts them.", "standard_errors": "Rough allowances for tied endings, a field in a slab or charge in r²SCAN's bands. They aren't statistical, and leave out the method's own error."}, "search": ["the learned potential PET-MAD, with D3's dispersion, relaxed 32 placings, and has a work of separation of 0.39 J/m² for this one", "MoO₃ ends, before relaxing and in one cell of its face, in O, MoO at 1.8 Å, O at 2.2 Å", "Cu₂ZnGeTe₄(001) is made neutral by a partly filled outer plane, and ends, before relaxing and in 2 cells of its face, in CuGe, Te₄ at 1.5 Å, Cu₂Zn₂ at 3.0 Å"], "other_endings": [], "bonding": "shortest distance across 1.90 Å (Ge–O, the film's atom first); contacts within 1.17 times their covalent radii and 0.7 Å of both atoms' shortest: Ge–O 1.4 per nm² at 1.90 Å, Cu–O 1.4 per nm² at 1.93 Å", "structure": {"cell_A": [[-7.374, 3.901, 0.0], [-3.687, -7.803, 0.0], [0.0, 0.0, 57.6]], "symbols": "O Mo O O O O Mo O O Mo O O O O Mo O O Mo O O O O Mo O O Mo O O O O Mo O O Mo O O O O Mo O O Mo O O O O Mo O O Mo O O O O Mo O O Mo O O O O Mo O O Mo O O O O Mo O O Mo O O O O Mo O O Mo O O O O Mo O O Mo O O O O Mo O O Mo O O O O Mo O O Mo O O O O Mo O O Mo O O O O Mo O Cu Ge Te Te Te Te Cu Zn Cu Zn Te Te Te Te Cu Ge Cu Ge Te Te Te Te Cu Zn Cu Zn Te Te Te Te Cu Ge Cu Ge Te Te Te Te Cu Zn Cu Zn Te Te Te Te Cu Ge Cu Ge Te Te Te Te Cu Zn Cu Zn Te Te Te Te Cu Ge", "substrate_atoms": 120, "positions_from_the_learned_potential_A": [[-6.45, -3.79, 6.65], [-6.45, -3.62, 8.3], [-6.46, -1.89, 8.52], [-4.61, -3.92, 8.84], [-6.46, 0.0, 10.68], [-4.61, -2.02, 10.98], [-4.61, -0.29, 11.21], [-4.61, -0.13, 12.87], [-6.45, -2.08, 13.47], [-6.45, -2.25, 15.13], [-6.45, -0.08, 15.36], [-4.61, -1.95, 15.66], [-6.45, -1.95, 17.49], [-4.61, -3.82, 17.79], [-4.61, -1.65, 18.02], [-4.61, -1.82, 19.68], [-6.45, -3.77, 20.28], [-6.44, -3.62, 21.94], [-6.46, -1.89, 22.19], [-4.59, -3.89, 22.51], [-6.46, -0.01, 24.45], [-4.61, -2.03, 24.64], [-4.61, -0.29, 24.85], [-4.46, -0.1, 26.51], [-6.45, 0.11, 6.65], [-6.45, 0.28, 8.3], [-6.46, 2.02, 8.52], [-4.61, -0.02, 8.84], [-10.14, -3.9, 10.68], [-4.61, 1.88, 10.98], [-8.3, -4.19, 11.21], [-8.3, -4.04, 12.87], [-6.45, 1.82, 13.47], [-6.45, 1.65, 15.13], [-10.14, -3.98, 15.36], [-4.61, 1.95, 15.66], [-6.45, 1.95, 17.49], [-4.61, 0.08, 17.79], [-4.61, 2.25, 18.02], [-4.61, 2.08, 19.68], [-6.45, 0.13, 20.28], [-6.47, 0.29, 21.93], [-6.46, 2.02, 22.18], [-4.62, -0.01, 22.51], [-10.14, -3.9, 24.27], [-4.6, 1.85, 24.55], [-8.29, -4.23, 24.77], [-8.44, -4.17, 26.49], [-2.77, -3.79, 6.65], [-2.77, -3.62, 8.3], [-2.77, -1.89, 8.52], [-8.3, -0.02, 8.84], [-2.77, 0.0, 10.68], [-8.3, 1.88, 10.98], [-0.92, -0.29, 11.21], [-0.92, -0.13, 12.87], [-2.77, -2.08, 13.47], [-2.77, -2.25, 15.13], [-2.77, -0.08, 15.36], [-8.3, 1.95, 15.66], [-2.77, -1.95, 17.49], [-8.3, 0.08, 17.79], [-0.92, -1.65, 18.02], [-0.92, -1.82, 19.68], [-2.77, -3.77, 20.28], [-2.76, -3.61, 21.93], [-2.75, -1.87, 22.18], [-8.3, 0.0, 22.54], [-2.74, 0.0, 24.31], [-8.29, 1.94, 24.78], [-0.92, -0.24, 24.76], [-0.81, 0.1, 26.51], [-2.77, 0.11, 6.65], [-2.77, 0.28, 8.3], [-6.46, -5.79, 8.52], [-0.93, -0.02, 8.84], [-6.46, -3.9, 10.68], [-4.61, -5.92, 10.98], [-4.61, -4.19, 11.21], [-4.61, -4.04, 12.87], [-6.45, -5.99, 13.47], [-6.45, -6.15, 15.13], [-6.45, -3.98, 15.36], [-4.61, -5.85, 15.66], [-6.45, -5.85, 17.49], [-0.92, 0.08, 17.79], [-4.61, -5.55, 18.02], [-4.61, -5.72, 19.68], [-2.77, 0.13, 20.28], [-2.78, 0.28, 21.94], [-6.44, -5.78, 22.18], [-0.92, -0.01, 22.56], [-6.48, -3.9, 24.33], [-4.61, -5.89, 24.62], [-4.61, -4.15, 24.87], [-4.72, -3.99, 26.54], [-10.14, -3.79, 6.65], [-10.14, -3.62, 8.3], [-2.77, -5.79, 8.52], [-8.3, -3.92, 8.84], [-2.77, -3.9, 10.68], [-8.3, -2.02, 10.98], [-8.3, -0.29, 11.21], [-8.3, -0.13, 12.87], [-10.14, -2.08, 13.47], [-10.14, -2.25, 15.13], [-2.77, -3.98, 15.36], [-8.3, -1.95, 15.66], [-2.77, -5.85, 17.49], [-8.3, -3.82, 17.79], [-8.3, -1.65, 18.02], [-8.3, -1.82, 19.68], [-10.14, -3.77, 20.28], [-10.13, -3.61, 21.94], [-2.76, -5.78, 22.18], [-8.29, -3.91, 22.51], [-2.75, -3.88, 24.45], [-8.31, -2.06, 24.75], [-8.3, -0.33, 24.96], [-8.29, -0.13, 26.62], [-2.33, -2.41, 49.46], [-5.75, -0.22, 50.95], [-9.55, -4.55, 50.23], [-8.31, -0.54, 50.13], [-4.69, -2.59, 50.35], [-7.07, -5.97, 50.18], [-9.24, -2.5, 48.69], [-7.28, 1.62, 48.73], [-3.94, -0.42, 48.93], [-5.69, -4.35, 48.61], [-1.96, -1.24, 47.21], [-5.58, 0.47, 47.11], [-7.45, -3.26, 47.06], [-3.73, -5.4, 47.22], [-4.65, -7.25, 45.68], [-8.33, -5.3, 45.67], [-6.49, -1.4, 45.68], [-2.8, -3.35, 45.67], [-8.26, -0.39, 44.14], [-6.56, 3.45, 44.14], [-6.42, -6.24, 44.14], [-4.72, -2.4, 44.14], [-7.41, 1.53, 42.7], [-9.25, -2.37, 42.7], [-5.57, -4.32, 42.7], [-3.72, -0.42, 42.7], [-3.75, -5.24, 41.19], [-7.39, -3.4, 41.19], [-5.59, 0.61, 41.19], [-1.86, -1.45, 41.19], [-2.8, -3.35, 39.72], [-6.49, -1.4, 39.71], [-8.33, -5.3, 39.72], [-4.65, -7.25, 39.71], [-10.11, -4.29, 38.17], [-8.4, -0.45, 38.17], [-4.58, -2.34, 38.17], [-2.87, 1.5, 38.17], [-9.25, -2.37, 36.73], [-7.41, 1.53, 36.74], [-3.72, -0.42, 36.73], [-5.57, -4.32, 36.74], [-1.9, -1.34, 35.22], [-5.54, 0.5, 35.22], [-7.43, -3.29, 35.22], [-3.7, -5.35, 35.22], [-4.65, -7.25, 33.75], [-8.33, -5.3, 33.74], [-6.49, -1.4, 33.75], [-2.8, -3.35, 33.74], [-8.26, -0.41, 32.25], [-10.24, -4.32, 32.24], [-6.41, -6.24, 32.22], [-4.71, -2.38, 32.17], [-7.53, 1.56, 30.86], [-9.16, -2.39, 30.72], [-5.57, -4.35, 30.72], [-3.79, -0.28, 30.64], [-3.76, -5.44, 29.25], [-7.16, -3.07, 29.25], [-5.76, 0.73, 29.27], [-2.03, -1.64, 29.27], [-8.91, -4.79, 28.29], [-0.16, -0.1, 28.28]], "relaxed_positions_A": [[-6.45, -3.79, 6.65], [-6.45, -3.62, 8.3], [-6.46, -1.89, 8.52], [-4.61, -3.92, 8.84], [-6.46, 0.0, 10.68], [-4.61, -2.02, 10.98], [-4.61, -0.29, 11.21], [-4.61, -0.13, 12.87], [-6.45, -2.08, 13.47], [-6.45, -2.25, 15.13], [-6.45, -0.08, 15.36], [-4.61, -1.95, 15.66], [-6.45, -1.95, 17.49], [-4.61, -3.82, 17.79], [-4.61, -1.65, 18.02], [-4.61, -1.82, 19.68], [-6.45, -3.77, 20.28], [-6.44, -3.6, 21.94], [-6.46, -1.87, 22.16], [-4.61, -3.88, 22.47], [-6.47, -0.01, 24.31], [-4.61, -2.0, 24.6], [-4.61, -0.24, 24.82], [-4.53, -0.1, 26.48], [-6.45, 0.11, 6.65], [-6.45, 0.28, 8.3], [-6.46, 2.02, 8.52], [-4.61, -0.02, 8.84], [-10.14, -3.9, 10.68], [-4.61, 1.88, 10.98], [-8.3, -4.19, 11.21], [-8.3, -4.04, 12.87], [-6.45, 1.82, 13.47], [-6.45, 1.65, 15.13], [-10.14, -3.98, 15.36], [-4.61, 1.95, 15.66], [-6.45, 1.95, 17.49], [-4.61, 0.08, 17.79], [-4.61, 2.25, 18.02], [-4.61, 2.08, 19.68], [-6.45, 0.13, 20.28], [-6.46, 0.3, 21.94], [-6.46, 2.04, 22.15], [-4.61, 0.02, 22.46], [-10.15, -3.91, 24.21], [-4.61, 1.88, 24.57], [-8.3, -4.16, 24.77], [-8.47, -4.08, 26.48], [-2.77, -3.79, 6.65], [-2.77, -3.62, 8.3], [-2.77, -1.89, 8.52], [-8.3, -0.02, 8.84], [-2.77, 0.0, 10.68], [-8.3, 1.88, 10.98], [-0.92, -0.29, 11.21], [-0.92, -0.13, 12.87], [-2.77, -2.08, 13.47], [-2.77, -2.25, 15.13], [-2.77, -0.08, 15.36], [-8.3, 1.95, 15.66], [-2.77, -1.95, 17.49], [-8.3, 0.08, 17.79], [-0.92, -1.65, 18.02], [-0.92, -1.82, 19.68], [-2.77, -3.77, 20.28], [-2.76, -3.6, 21.94], [-2.76, -1.86, 22.16], [-8.3, 0.02, 22.49], [-2.75, 0.0, 24.26], [-8.3, 1.95, 24.73], [-0.92, -0.2, 24.77], [-0.85, 0.05, 26.53], [-2.77, 0.11, 6.65], [-2.77, 0.28, 8.3], [-6.46, -5.79, 8.52], [-0.93, -0.02, 8.84], [-6.46, -3.9, 10.68], [-4.61, -5.92, 10.98], [-4.61, -4.19, 11.21], [-4.61, -4.04, 12.87], [-6.45, -5.99, 13.47], [-6.45, -6.15, 15.13], [-6.45, -3.98, 15.36], [-4.61, -5.85, 15.66], [-6.45, -5.85, 17.49], [-0.92, 0.08, 17.79], [-4.61, -5.55, 18.02], [-4.61, -5.72, 19.68], [-2.77, 0.13, 20.28], [-2.78, 0.3, 21.94], [-6.45, -5.77, 22.15], [-0.93, 0.02, 22.52], [-6.47, -3.92, 24.3], [-4.6, -5.87, 24.64], [-4.6, -4.1, 24.84], [-4.65, -3.94, 26.51], [-10.14, -3.79, 6.65], [-10.14, -3.62, 8.3], [-2.77, -5.79, 8.52], [-8.3, -3.92, 8.84], [-2.77, -3.9, 10.68], [-8.3, -2.02, 10.98], [-8.3, -0.29, 11.21], [-8.3, -0.13, 12.87], [-10.14, -2.08, 13.47], [-10.14, -2.25, 15.13], [-2.77, -3.98, 15.36], [-8.3, -1.95, 15.66], [-2.77, -5.85, 17.49], [-8.3, -3.82, 17.79], [-8.3, -1.65, 18.02], [-8.3, -1.82, 19.68], [-10.14, -3.77, 20.28], [-10.14, -3.59, 21.94], [-2.77, -5.76, 22.16], [-8.3, -3.88, 22.49], [-2.75, -3.9, 24.31], [-8.31, -2.03, 24.68], [-8.3, -0.27, 24.86], [-8.29, -0.1, 26.53], [-2.33, -2.51, 49.45], [-5.75, -0.32, 50.94], [-9.54, -4.65, 50.22], [-8.31, -0.64, 50.12], [-4.69, -2.69, 50.34], [-7.06, -6.07, 50.17], [-9.24, -2.6, 48.68], [-7.28, 1.52, 48.71], [-3.94, -0.52, 48.92], [-5.69, -4.45, 48.6], [-1.95, -1.34, 47.2], [-5.58, 0.37, 47.1], [-7.45, -3.36, 47.05], [-3.72, -5.5, 47.21], [-4.64, -7.35, 45.67], [-8.33, -5.4, 45.66], [-6.49, -1.5, 45.67], [-2.8, -3.45, 45.66], [-8.26, -0.49, 44.13], [-6.55, 3.35, 44.13], [-6.41, -6.34, 44.13], [-4.71, -2.5, 44.13], [-7.41, 1.43, 42.69], [-9.25, -2.47, 42.69], [-5.56, -4.42, 42.69], [-3.72, -0.52, 42.69], [-3.74, -5.34, 41.18], [-7.38, -3.5, 41.18], [-5.59, 0.51, 41.18], [-1.85, -1.55, 41.18], [-2.8, -3.45, 39.7], [-6.49, -1.5, 39.7], [-8.33, -5.4, 39.7], [-4.64, -7.35, 39.7], [-10.1, -4.39, 38.16], [-8.4, -0.55, 38.16], [-4.57, -2.44, 38.16], [-2.87, 1.4, 38.16], [-9.25, -2.47, 36.72], [-7.41, 1.43, 36.73], [-3.72, -0.52, 36.72], [-5.56, -4.42, 36.73], [-1.9, -1.44, 35.21], [-5.54, 0.4, 35.21], [-7.43, -3.39, 35.21], [-3.7, -5.45, 35.21], [-4.64, -7.35, 33.74], [-8.33, -5.4, 33.73], [-6.49, -1.5, 33.74], [-2.8, -3.45, 33.73], [-8.25, -0.5, 32.24], [-10.23, -4.39, 32.22], [-6.38, -6.3, 32.22], [-4.69, -2.44, 32.15], [-7.59, 1.5, 30.87], [-9.12, -2.48, 30.68], [-5.51, -4.43, 30.75], [-3.79, -0.26, 30.58], [-3.73, -5.5, 29.21], [-7.07, -3.15, 29.26], [-5.74, 0.88, 29.28], [-2.09, -1.71, 29.24], [-8.9, -4.69, 28.26], [-0.22, -0.16, 28.31]], "largest_force_eV_per_A": 0.054}, "notes_on_the_results": {"known_limit": "Our DFT code often warns that a k-mesh, which is shifted off Γ, lacks the crystal's symmetry. For 107 bulk crystals with that warning, the HSE06 gaps were within 0.1 eV of VASP's. Its effect on the slabs is untested. ", "warnings": ["The slab of Cu₂ZnGeTe₄ carries a field, by which its levels are put 0.16 eV higher at the interface than in its middle. The values are less sure for that.", "In r²SCAN's narrower gaps the two crystals' bands overlap, so charge that passes between them may make the offsets too small."]}, "run_times": ["structure search with the learned potential PET-MAD and D3 (184 atoms): 442 s on 16 vCPUs (AMD EPYC).", "r²SCAN+rVV10 potentials and edges of a bulk crystal in our DFT code, 2 runs (8 to 16 atoms): 6 to 10 s each on 16 vCPUs (AMD EPYC).", "HSE06 band edges of a bulk crystal in our DFT code, 2 runs (8 to 16 atoms): 13 to 16 s each on 16 vCPUs (AMD EPYC, Intel Xeon).", "r²SCAN+rVV10 relaxation of a slab in our DFT code, 3 runs (64 to 184 atoms): 83 to 835 s each on 16 vCPUs (AMD EPYC).", "r²SCAN+rVV10 single point of a slab in our DFT code (184 atoms): 257 s on 60 vCPUs (AMD EPYC).", "r²SCAN+rVV10 single point of a slab in our DFT code, 2 runs (64 to 120 atoms): 74 to 141 s each on 16 vCPUs (AMD EPYC)."]}